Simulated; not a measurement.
{"formula": "YAgP2Se6", "space_group": "P-31c", "property": "electric field gradients and quadrupole couplings", "method": {"name": "r²SCAN+rVV10", "program": "dft", "known_error": "In our tests on 74 crystals, 83 quadrupole couplings of various elements lay typically 10% from the measured ones, and within 25% four times in five, though small ones can be far off."}, "notes": ["The gradients are for atoms at rest. Vzz is the tensor's principal value of largest size.", "The remaining notes are on the crystal's structure and ground state.", "r²SCAN+rVV10 puts Cu's and Ag's filled d levels too high, so such a compound's gap is typically 0.6 to 1.1 eV too narrow, and can close."], "structure": {"cell": {"a": 6.601, "c": 13.504}, "sites": [["Ag", "2c", "1/3", "2/3", 0.25], ["Y", "2a", 0, 0, 0.25], ["P", "4f", "1/3", "2/3", 0.6663], ["Se", "12i", 0.0195, 0.3477, 0.6173]], "relaxed_in": "r²SCAN+rVV10", "starting_structure": "a guess, made by putting other elements into another crystal's structure, and relaxing or resizing it with learned potentials"}, "values": {"sites": {"Ag": {"Vzz_1e21_V_per_m2": -1.61, "asymmetry": 0.0, "Vzz_axis": "along c"}, "Y": {"Vzz_1e21_V_per_m2": -2.77, "asymmetry": 0.0}, "P": {"Vzz_1e21_V_per_m2": -0.037, "asymmetry": 0.0}, "Se": {"Vzz_1e21_V_per_m2": 44.5, "asymmetry": 0.13}}}, "ground_state": {"method": "r²SCAN+rVV10", "program": "dft", "energy_above_hull_meV_per_atom": 0, "magnetic_order": "none"}, "notes_on_the_results": {"notes": ["By Löwdin's projections, Ag's d orbitals hold 9.91 electrons, and dxy + dx²−y² − (dxz + dyz)/2 − dz² is 0.00, with z along the axis of Vzz. These counts move charge from anions to cations, so they compare only between sites with like neighbours, and to about 0.03 electron. A positive imbalance makes Vzz more positive, but uneven p orbitals, which aren't counted, often outweigh it."]}, "run_times": {"this_property": ["r²SCAN+rVV10 single point with electric field gradients (20 atoms, 108 k-points): 14 s on 16 vCPUs (AMD EPYC).", "r²SCAN+rVV10 single point (20 atoms, 108 k-points): 16 s on 16 vCPUs (AMD EPYC).", "Together these used 8.0 vCPU-minutes."]}}